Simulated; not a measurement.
{"title": "Diffusion of Zn through NbSi₂, as an interstitial", "series": ["Guests in NbSi₂, between the sites", "Zn in silicides, between the sites"], "method": "Plane-wave PAW DFT in our DFT code, in a neutral periodic cell of the ideal crystal, of fixed size, at 0 K, with no zero-point energy or spin–orbit coupling. The learned potential PET-OMat-S 1.0 proposed starting structures, and gives none of the values. r²SCAN relaxed them with quicker settings: a 2×2×2 k-mesh, a smearing of 0.2 eV, coarser grids, larger cores for a host's late metals, and plane waves that fade out around 390 eV. r²SCAN's energies are single points at those structures, on a 5×5×5 mesh (interpolated from a coarser one) with that cutoff at 390 eV and a search for lower electronic and magnetic states, and are extrapolated from a smearing of 0.1 eV to none. PBEsol, RPBE and optB86b-vdW gave single points on the coarse mesh, with spin only where r²SCAN has moments and with those structures stretched to each one's own lattice, and take r²SCAN's correction for the mesh.", "search": "The potential found 12 forms and tried 45 paths between them. r²SCAN then made 11 relaxations, screened the saddles that could matter by single points, and made 5 climbing-image elastic bands, from bent starts. No saddle's vibrations were calculated. The search lets the guest push out a host atom that stays near, but adds no other defect to the ideal crystal. This is diffusion through the perfect lattice, while in a real film grain boundaries are often much faster.", "definitions": "The migration barrier is the highest saddle of the lowest path found on which the guest can travel without end, over the defect's lowest form. The highest saddle over the guest's own element is the solution energy plus the barrier. The guest comes from hexagonal close-packed Zn. A relaxation volume is by how much the defect would swell the crystal at a fixed shape (which the bulk modulus also assumes), and directions are on the conventional cell's three axes.", "known_errors": "Interstitials' barriers in compounds haven't been checked against measurements. In tests, a final mesh 1.6 times as dense moved 9 barriers by 0.01 eV on average (0.4% of their size, and 0.03 eV at most), and 21 vacancies' formation energies by 0.03 eV on average (1.4% of their size, and 0.13 eV at most). Cells of twice the size moved 14 barriers by 0.09 eV on average (3.0% of their size, and 0.39 eV at most), and 12 vacancies' formation energies by 0.07 eV on average (2.3% of their size, and 0.29 eV at most). VASP in our DFT code's place moved 7 barriers by 0.01 eV on average (0.3% of their size, and 0.02 eV at most), and 4 vacancies' formation energies by 0.01 eV on average (0.3% of their size, and 0.02 eV at most). The search can miss a lower path or form. Of 53 routes that a test searched again, twice as hard and with other potentials, 4 ended with a saddle or a resting form over 0.1 eV lower, and 2 with one that much higher, by up to 23% of the barrier. ", "host": {"name": "NbSi₂", "structure": "CrSi₂ type", "space_group": "P6_222 (180)", "r²SCAN lattice constants, Å": [4.795, 4.795, 6.582], "r²SCAN bulk modulus, GPa": 185, "supercell": "162 sites, at least 13.16 Å from their images", "formation energy, eV per atom": {"r²SCAN": -0.54, "PBEsol": -0.66, "RPBE": -0.53, "optB86b-vdW": -0.53}, "r²SCAN mean Bader charges, e": {"Nb": 0.9, "Si": -0.45}, "r²SCAN chemical potentials, in eV from the pure elements'": {"Nb-rich": {"Nb": 0.0, "Si": -0.8}, "Si-rich": {"Nb": -1.61, "Si": 0.0}}}, "values": {"migration barrier, eV": {"r²SCAN": 0.79, "PBEsol": 0.76, "RPBE": 0.65, "optB86b-vdW": 0.73}, "solution energy, eV": {"r²SCAN": 3.24, "PBEsol": 3.34, "RPBE": 3.41, "optB86b-vdW": 3.26}, "highest saddle over the guest's own element, eV": {"r²SCAN": 4.03, "PBEsol": 4.1, "RPBE": 4.06, "optB86b-vdW": 3.99}, "directions": "That barrier is for travel along [1 0 0] or any equivalent.", "migration barrier in all three dimensions, eV": {"r²SCAN": 1.18, "PBEsol": 1.17, "RPBE": 0.97, "optB86b-vdW": 1.1}, "agreement": "r²SCAN, PBEsol, RPBE and optB86b-vdW put the migration barrier from 0.65 to 0.79 eV, a spread of 18% of r²SCAN's value."}, "rates": {"about": "Each is log₁₀ of a rate in s⁻¹, as ν exp(−E/kT) with that functional's energy. ν is 4.4 THz, the frequency in a sine-shaped well of the limiting hop's r²SCAN height, length and mass. That leaves out the entropy and the number of equivalent hops, which can add two or more decades, and an error of 0.1 eV is 0.75 decades at 400 °C.", "one interstitial's passages over the highest saddle": {"100 °C": {"r²SCAN": 1.9, "PBEsol": 2.4, "RPBE": 3.8, "optB86b-vdW": 2.8}, "400 °C": {"r²SCAN": 6.7, "PBEsol": 7.0, "RPBE": 7.7, "optB86b-vdW": 7.2}, "800 °C": {"r²SCAN": 8.9, "PBEsol": 9.1, "RPBE": 9.6, "optB86b-vdW": 9.2}}}, "the lowest form, in r²SCAN": {"form": "The guest lies off the sites, 1.71 Å from the nearest.", "guest's nearest atoms' distances, Å": {"Si": [2.19, 2.19, 2.19, 2.19], "Nb": [2.68, 2.68, 2.68, 2.68]}, "guest's Bader charge, e": -0.97, "guest's Bader volume, Å³": 13.6, "guest's moment, μB": 0.0, "relaxation volume, Å³": 18.4, "atoms around the guest (x y z from it, Å)": "Si -1.34 -1.06 1.37; Si -1.35 1.05 -1.37; Si 1.34 1.06 1.37; Si 1.35 -1.05 -1.37; Nb -1.19 2.12 1.12; Nb 1.19 -2.12 1.12; Nb -1.20 -2.12 -1.13; Nb 1.20 2.12 -1.13"}, "the highest saddle, in r²SCAN": {"on a hop in which": "the guest moves 1.56 Å and an atom of Si moves 1.22 Å", "guest's nearest atoms' distances, Å": {"Si": [2.19, 2.24, 2.33, 2.55], "Nb": [2.52, 2.61, 2.75]}, "guest's moment, μB": 0.0, "relaxation volume, Å³": 18.0, "atoms around the guest (x y z from it, Å)": "Si 1.72 -0.35 -1.32; Si -0.71 1.06 1.84; Si -1.87 -1.24 -0.61; Nb -1.83 1.64 -0.56; Si -0.52 -1.87 1.66; Nb 1.94 -0.53 1.67; Nb 0.66 -2.61 -0.57; Si 0.71 2.95 -0.54; Si -1.68 0.17 -2.73; Nb 0.69 1.55 -2.76; Si 0.44 -1.27 -2.97; Si 1.87 2.31 1.63; Nb -2.94 -0.49 1.66"}, "path": {"about": "Energies here are r²SCAN's with the quicker settings, over form A, which is the lowest with the final ones. These hops can be repeated without end, and each round advances the guest by 4.79 Å along [1 0 0] on average.", "forms": {"A": {"energy, eV": 0.0, "form": "The guest lies off the sites, 1.71 Å from the nearest."}, "B": {"energy, eV": 0.65, "form": "The guest is on a site of Si, 0.52 Å from its centre. An atom of Si lies off the sites, 2.18 Å from the guest."}, "C": {"energy, eV": 0.2, "form": "The guest lies off the sites, 1.79 Å from the nearest."}}, "hops": [{"from": "A", "to": "B", "in which": "the guest moves 1.56 Å and an atom of Si moves 1.22 Å", "top, eV": 0.8}, {"from": "B", "to": "C", "in which": "an atom of Si moves 1.45 Å and the guest moves 1.35 Å", "top, eV": 0.64}, {"from": "C", "to": "B", "in which": "an atom of Si moves 1.45 Å and the guest moves 1.35 Å", "top, eV": 0.64}, {"from": "B", "to": "A", "in which": "the guest moves 1.56 Å and an atom of Si moves 1.22 Å", "top, eV": 0.8}]}, "run_times": ["r²SCAN relaxation of the perfect supercell, in our DFT code (162 atoms): 75 s on 16 vCPUs (AMD EPYC).", "r²SCAN single points at the full cutoff, on the fine mesh with a search for lower electronic states, and on the coarse mesh, in our DFT code, 6 runs (162 to 163 atoms): 33 to 44 s each on one H100.", "single points in PBEsol, RPBE, optB86b-vdW, in our DFT code, 2 runs (162 to 163 atoms): 15 to 31 s each on one H100.", "relaxations of a reference crystal or molecule in each functional, in our DFT code, 8 runs (1 to 9 atoms): 5 to 38 s each on 8 vCPUs (AMD EPYC).", "a search for forms and paths with the learned potential PET-OMat-S 1.0, which only proposes structures (163 atoms): 760 s on 8 vCPUs (AMD EPYC).", "a stretch of the search for the lowest path, which is many r²SCAN relaxations and elastic bands, in our DFT code (163 atoms): 146 s on one H100."]}